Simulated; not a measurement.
{"formula": "RbRa2BiO5", "space_group": "Immm", "property": "effective masses", "method": {"name": "r²SCAN without spin–orbit coupling or phonons, as the bare bands' conductivity masses, averaged over each edge's carriers at 300 K", "program": "The DFT code and BoltzTraP2 26.3.1"}, "notes": ["A carrier's mass is the harmonic mean over directions.", "The distance to the next band is the least at one k-point, among the states within 0.1 eV of the edge.", "Spin–orbit coupling on its heavy atoms can change the masses markedly.", "Coordinates of k are in the reciprocal axes of the conventional cell.", "The remaining notes are on the crystal's structure and ground state.", "Nearly all the compounds of Ra from which the hull is built are copies of like elements' compounds, so a missing competing phase is likelier than usual.", "The gap in r²SCAN is typically 20 to 30% too narrow, by our tests."], "caution": "Some of these results are doubtful; see the notes after them.", "values": {"electron_mass_mₑ": 0.59, "electron_masses_by_direction_mₑ": {"along c": 0.48, "along a": 0.5, "along b": 0.99}, "electron_density_of_states_mass_mₑ": 0.58, "effective_density_of_conduction_states_at_300_K_per_cm3": 1.1e+19, "conduction_bottom_at": "Γ", "distance_to_the_next_conduction_band_eV": 2.37, "hole_mass_mₑ": 3.2, "hole_masses_by_direction_mₑ": {"along c": 2.5, "along a": 2.7, "along b": 6.4}, "hole_density_of_states_mass_mₑ": 5.5, "effective_density_of_valence_states_at_300_K_per_cm3": 3.3e+20, "valence_top_at": "zone-boundary point k = (0.5, 0, 0.5)", "distance_to_the_next_valence_band_eV": 0.06}, "structure": {"cell": {"a": 4.338, "b": 6.681, "c": 12.476}, "sites": [["Rb", "2a", 0, 0, 0], ["Ra", "4j", 0.5, 0, 0.2758], ["Bi", "2c", 0.5, 0.5, 0], ["O", "2d", 0.5, 0, 0.5], ["O", "8l", 0, 0.2147, 0.375]], "relaxed_in": "r²SCAN", "starting_structure": "a guess, made by putting other elements into another crystal's structure, with its cell estimated from like compounds, by learned potentials and a fit to DFT's volumes"}, "ground_state": {"method": "r²SCAN", "program": "dft", "energy_above_hull_meV_per_atom": 0, "magnetic_order": "none"}, "notes_on_the_results": {"on_the_method": {"known_error": "We have no test on bands as narrow as its holes', whose masses depend strongly on the functional, and whose real carriers often hop as small polarons, while in our tests the electrons' masses of 12 semiconductors were 8% off HSE06's."}}, "run_times": {"this_property": ["r²SCAN single point with band energies, 2 runs (9 atoms, 48 k-points): 4 s (bands at 7 k-points) and 9 s (bands at 60 k-points) on 4 vCPUs (AMD EPYC).", "r²SCAN single point with band energies, 4 runs (9 atoms, 48 k-points): from 8 s (bands at 284 k-points) to 25 s (bands at 261 k-points) on 16 vCPUs, summing to 60 s.", "BoltzTraP2, band interpolation and Boltzmann transport (9 atoms, 5 bands, 576 irreducible k-points): 23 s on 4 vCPUs (Intel Xeon).", "Together these used 18 vCPU-minutes."]}}